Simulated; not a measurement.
{"formula": "EuLuSi4N7", "space_group": "P6_3mc", "property": "effective masses", "method": {"name": "r²SCAN without spin–orbit coupling or phonons, as the bare bands' conductivity masses, averaged over each edge's carriers at 300 K", "program": "The DFT code and BoltzTraP2 26.3.1", "known_error": "We have no test on magnets or on bands as narrow as its holes', whose masses depend strongly on the functional, and whose real carriers often hop as small polarons."}, "notes": ["A carrier's mass is the harmonic mean over directions.", "The distance to the next band is the least at one k-point, among the states within 0.1 eV of the edge.", "A density-of-states mass is that of one band with both spins which would hold as many carriers.", "Spin–orbit coupling on its heavy atoms can change the masses markedly.", "The moments are held in their order, which a real crystal may have lost at 300 K. Another order, even of nearly the same energy, can halve or double a heavy mass.", "r²SCAN puts europium's filled 4f states too high, so the holes here may be theirs where a real crystal's aren't.", "The remaining notes are on the crystal's structure and ground state.", "r²SCAN can make the volume of a compound of divalent Eu 5% too small.", "r²SCAN puts europium's filled 4f states too high, so the real gap may be much wider than r²SCAN's.", "r²SCAN can choose the wrong magnetic order, or give one to a crystal that really has none."], "caution": "Some of these results are doubtful; see the notes after them.", "values": {"electron_mass_mₑ": 0.47, "electron_masses_by_direction_mₑ": {"in the ab plane": 0.59, "along c": 0.34}, "electron_density_of_states_mass_mₑ": 0.48, "effective_density_of_conduction_states_at_300_K_per_cm3": 8.4e+18, "conduction_bottom_at": "Γ", "distance_to_the_next_conduction_band_of_its_spin_eV": 0.0, "distance_to_the_conduction_bottom_of_the_other_spin_eV": 0.25, "hole_mass_mₑ": 15, "hole_masses_by_direction_mₑ": {"in the ab plane": 13, "along c": 20}, "hole_density_of_states_mass_mₑ": 11, "effective_density_of_valence_states_at_300_K_per_cm3": 8.9e+20, "valence_top_at": "Γ", "distance_to_the_next_valence_band_of_its_spin_eV": 0.0, "distance_to_the_valence_top_of_the_other_spin_eV": 2.5}, "structure": {"cell": {"a": 5.968, "c": 9.724}, "sites": [["Eu", "2b", "1/3", "2/3", 0], ["Lu", "2b", "1/3", "2/3", 0.3694], ["Si", "2a", 0, 0, 0.4442], ["Si", "6c", 0.1735, 0.8265, 0.6788], ["N", "2a", 0, 0, 0.2533], ["N", "6c", 0.1544, 0.8456, 0.5041], ["N", "6c", 0.4899, 0.5101, 0.732]], "relaxed_in": "r²SCAN", "starting_structure": "a guess, made by putting other elements into another crystal's structure, and relaxing or resizing it with learned potentials"}, "ground_state": {"method": "r²SCAN", "program": "dft", "energy_above_hull_meV_per_atom": 0, "magnetic_order": "ferromagnetic", "kind_of_order_is_decided_in_this_method": false}, "notes_on_the_results": {"notes": ["Two bands of one spin meet at the conduction bottom, to within 5 meV.", "Two bands of one spin meet at the valence top, to within 5 meV.", "The gap of these bands, 0.91 eV, is well under HSE06's, 2.70, so their edges may be other states than the real ones, or have other shapes.", "The remaining notes are on the crystal's structure and ground state.", "The magnetic order is undecided, since the lowest states are too close to rank with confidence.", "The gap depends on the order: in r²SCAN and on the same k-points, another state, with opposed spins and no net moment, has a gap that is 0.11 eV wider."]}, "run_times": {"this_property": ["r²SCAN single point with band energies, 6 runs (26 atoms, 196 k-points, spin-polarised): from 25 s (bands at 1 k-point) to 5.0 min (bands at 320 k-points) on 16 vCPUs (Intel Xeon), summing to 12 min.", "BoltzTraP2, band interpolation and Boltzmann transport (26 atoms, 22 bands, 82 irreducible k-points): 5 s on 4 vCPUs (AMD EPYC).", "Together these used 3.2 vCPU-hours."]}}